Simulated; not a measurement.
{"property": "nucleation of a metal on a surface: a small cluster, flat against heaped", "metal": "Pt", "atoms": 4, "substrate": "bare AlN(10-10)", "series": ["Pt clusters on bare AlN(10-10), by the number of atoms", "Clusters of 4 atoms on bare AlN(10-10), by the metal", "Clusters of 4 Pt atoms, by the substrate"], "slab": "The slab was cut from the bulk crystal, with 4 bilayers and a bare, relaxed back. The lowest 2 are held. Its cell has 96 atoms.", "method": "Plane-wave PAW DFT, with a dipole correction, a 2×2 k-mesh and 0.03 eV of Gaussian smearing, from which the energies are extrapolated to none. r²SCAN+rVV10 (cutoff 570 eV) chose the structures. PBEsol (510 eV) and rev-vdW-DF2 (510 eV) relaxed those again wherever they give a value, with no wider search. All are on r²SCAN+rVV10's lattice. HSE06+D3(BJ) (510 eV) gives single points on r²SCAN+rVV10's structures. In the DFT code each final energy had a search for lower electronic states with collinear spins, which doesn't try every magnetic order. There is no spin–orbit, zero-point or thermal term, and no vibrations were calculated. The free atom is in each method's lowest state, which needn't be the real atom's.", "search": "The learned potentials PET-MAD-S v1.6.0 and PET-OMat-S v1.0.0 (with D3) and a third one relaxed 450 random, grown and altered starts, and any that split or came within 4.3 Å of its periodic image was dropped. r²SCAN+rVV10 at 450 eV on a 1×1 k-mesh shifted off Γ began to relax 19 of their low structures, and went on with 7, of which 3 had the full settings. A potential also chose some of the relaxations' steps, but every structure here ends on DFT's own forces (at most 0.06 eV/Å, or 0.08 in the other relaxed methods).", "definitions": "A cluster is heaped if an atom sits on top of others, or stands over 1.2 Å above one and clearly further from the slab, so an upright one counts. Any other is called flat, and can be tilted, puckered or even three-dimensional. Either may be a saddle. One under which a bond of the slab has parted counts apart, as reacted. Reactions, alloying and defects weren't searched for. But for their difference, the energies are of the lower of flat and heaped, and a positive binding is a gain.", "known_errors": "This method missed our own marks against measurements. In r²SCAN+rVV10, dimers' binding on metals had a median error of 47% (0.09 eV; always guessing the measured median gives 34%), too strong in 6 of 14, with the right sign in 10 of 11 changes over 0.1 eV. Lone atoms' binding, nearly all on metals, had a median error of 26% (0.53 eV; always guessing the measured median gives 15%), too strong in 21 of 26, with the right sign in 48 of 62 changes over 0.1 eV. Whether the flat cluster of six is the lower gave the observed wetting in 50 of 59 pairs, and wrongly said 'wets' in 9 and 'does not wet' in 0, while guessing that metals alone are wetted gets 50. No nitride, silica or passivated face was among these. A search of twice the effort from another seed, on 25 random pairs of this sort, ended over 0.1 eV lower for 8 of 129 structures and as much higher for 1 (by at most 1.2 eV, or 11% of that one's binding against free atoms). It found 6 forms that the first hadn't, and missed 3. With a denser mesh (and a metal one layer thicker) or a wider sheet, the binding per atom of 12 clusters of four against free atoms moved by at most 0.09 eV (2%). Heaped less flat moved by at most 0.11 eV (10% of its mean size), but for one case whose new search missed the lowest heap, by 2.0 eV.", "doubts": ["Some of these results are doubtful; see the notes after them."], "energies_eV": {"heaped less flat, for the whole cluster (positive if flat is lower)": {"r²SCAN+rVV10": 0.23, "PBEsol": 0.41, "rev-vdW-DF2": 0.43, "HSE06+D3(BJ)": 0.24}, "binding per atom, against lone adatoms": {"r²SCAN+rVV10": 0.69, "PBEsol": 0.78, "rev-vdW-DF2": 0.65, "HSE06+D3(BJ)": 0.55}, "binding of the last atom, against a lone adatom": {"r²SCAN+rVV10": 1.09, "PBEsol": 1.41, "rev-vdW-DF2": 1.18}, "energy per atom over the bulk metal": {"r²SCAN+rVV10": 1.19, "PBEsol": 1.17, "rev-vdW-DF2": 1.04}, "binding per atom, against free atoms": {"r²SCAN+rVV10": 4.92, "PBEsol": 5.25, "rev-vdW-DF2": 4.86, "HSE06+D3(BJ)": 4.61}, "binding against two clusters, of 2 and 2 atoms": {"r²SCAN+rVV10": 1.51, "PBEsol": 2.02, "rev-vdW-DF2": 1.79, "HSE06+D3(BJ)": 1.4}}, "agreement_on_the_sign": {"heaped less flat, for the whole cluster (positive if flat is lower)": "all 4 methods agree", "binding per atom, against lone adatoms": "all 4 methods agree"}, "structures_in_r²SCAN+rVV10": {"surface_cell_ang": [[10.56, 0.0], [-4.69, 8.77]], "flat": {"shape": "planar", "raised_atoms": 0, "distances_between_neighbours_ang": [2.52, 2.52, 2.54, 2.55], "each_atom's_nearest_in_the_slab_ang": ["N 2.09", "N 2.11", "N 2.01", "Al 2.54, Al 2.80"], "heights_over_the_clean_slab's_highest_atom_but_H_ang": [1.59, 1.63, 1.63, 2.3], "largest_move_of_a_slab_atom_but_H_ang": 0.36, "bader_charge_e": -1.28, "atoms'_Hirshfeld_moments_muB": [0.0, 0.0, 0.0, 0.0], "moment_of_the_cell_muB": 0.0, "highest_filled_and_lowest_empty_level_on_the_mesh_from_the_vacuum_eV": [-5.15, -4.49], "binding_within_the_cluster_lifted_off_and_frozen_eV": 10.07, "binding_of_that_frozen_cluster_to_the_slab_eV": 9.61, "distance_to_its_periodic_image_ang": 6.3, "atoms_from_its_middle_ang": ["Pt -0.03 -0.60 -0.20", "Pt 2.19 0.59 -0.16", "Pt -2.23 -1.83 -0.16", "Pt 0.07 1.84 0.51"], "nearest_slab_atoms_ang": ["N -2.17 -3.09 -1.72", "N 0.60 -1.75 -1.83", "N 3.33 -0.24 -1.72", "Al 1.68 2.51 -1.68", "Al -0.90 1.20 -1.75", "Al -3.58 -0.33 -1.78", "Al 1.64 -0.35 -2.62", "Al -1.09 -1.79 -2.65", "N 0.72 1.28 -2.74", "N -1.96 -0.13 -2.69", "N -1.82 2.79 -1.81", "Al -3.88 -3.36 -2.56", "Al 4.43 1.07 -2.52", "N 0.95 4.19 -1.75"]}, "heaped": {"shape": "three-dimensional", "raised_atoms": 1, "distances_between_neighbours_ang": [2.49, 2.53, 2.55, 2.56, 2.69], "each_atom's_nearest_in_the_slab_ang": ["N 2.19, Al 2.32", "N 2.11", "Al 3.80", "N 2.14"], "heights_over_the_clean_slab's_highest_atom_but_H_ang": [1.9, 1.7, 3.59, 1.73], "largest_move_of_a_slab_atom_but_H_ang": 0.32, "bader_charge_e": -0.9, "atoms'_Hirshfeld_moments_muB": [0.4, 0.5, 0.2, 0.7], "moment_of_the_cell_muB": 2.0, "highest_filled_and_lowest_empty_level_on_the_mesh_from_the_vacuum_eV": [-4.92, -4.22], "binding_within_the_cluster_lifted_off_and_frozen_eV": 10.7, "binding_of_that_frozen_cluster_to_the_slab_eV": 8.74, "distance_to_its_periodic_image_ang": 7.3, "atoms_from_its_middle_ang": ["Pt -1.43 1.20 -0.33", "Pt 1.78 -0.20 -0.53", "Pt 0.17 0.32 1.36", "Pt -0.51 -1.32 -0.50"], "nearest_slab_atoms_ang": ["N 2.61 -1.19 -2.20", "N -0.18 -2.62 -2.17", "N -2.47 1.73 -2.19", "Al -1.58 0.07 -2.35", "Al 1.02 1.55 -2.13", "Al 0.93 -1.34 -3.05", "Al 3.69 0.12 -3.00", "N 0.05 0.29 -3.20", "Al -1.37 2.97 -3.01", "N 0.24 3.19 -2.23", "Al -1.85 -2.86 -3.02", "N 2.75 1.74 -3.05"]}}, "states_in_HSE06+D3(BJ)": {"flat": {"moment_of_the_cell_muB": 0.0, "highest_filled_and_lowest_empty_level_on_the_mesh_from_the_vacuum_eV": [-5.59, -4.04]}, "heaped": {"moment_of_the_cell_muB": 2.0, "highest_filled_and_lowest_empty_level_on_the_mesh_from_the_vacuum_eV": [-5.29, -3.69]}, "clean slab": {"band_edges_from_the_vacuum_on_a_2x2_mesh_through_Gamma_eV": [-6.3, -2.43]}, "D3's_part_of_heaped_less_flat_which_can_jump_with_coordination_eV": 0.25}, "lone_adatom": {"binding_against_the_free_atom_eV": {"r²SCAN+rVV10": 4.23, "PBEsol": 4.47, "rev-vdW-DF2": 4.21, "HSE06+D3(BJ)": 4.06}, "in_r²SCAN+rVV10": {"each_atom's_nearest_in_the_slab_ang": ["N 1.98"], "heights_over_the_clean_slab's_highest_atom_but_H_ang": [1.61], "largest_move_of_a_slab_atom_but_H_ang": 0.26, "bader_charge_e": -0.45, "atoms'_Hirshfeld_moments_muB": [0.0], "moment_of_the_cell_muB": 0.0, "highest_filled_and_lowest_empty_level_on_the_mesh_from_the_vacuum_eV": [-5.36, -3.43]}}, "free_atom's_unpaired_electrons": {"r²SCAN+rVV10": 2.0, "PBEsol": 2.0, "rev-vdW-DF2": 2.0, "HSE06+D3(BJ)": 2.0}, "bulk_metal_cohesive_energy_eV": {"r²SCAN+rVV10": 6.11, "PBEsol": 6.41, "rev-vdW-DF2": 5.9}, "clean_slab_in_r²SCAN+rVV10": {"band_edges_from_the_vacuum_on_a_2x2_mesh_through_Gamma_eV": [-5.83, -2.68]}, "other_runs": "Those of the lone adatom, the clean slab and the other references are in this pair's record of two atoms, and each smaller cluster's in its own.", "notes_on_the_results": {"doubts": ["With 4 Pt a learned potential gave a lower structure that came too near its periodic image, such as an endless chain, so a larger cell may hold a lower and longer shape.", "The program questioned the state or energy of the free atom in PBEsol (fractionally_occupied_shell) and the free atom in rev-vdW-DF2 (fractionally_occupied_shell)."]}, "run_times": ["relaxations with a learned potential, and not DFT, 5 runs (100 atoms): 1 to 18 s each on one shared H100.", "search for a cluster's structures on the learned potential PET-MAD-S v1.6.0 (100 atoms): 441 s on 8 vCPUs (AMD EPYC).", "search for a cluster's structures on the learned potential PET-OMat-S v1.0.0 (100 atoms): 489 s on 8 vCPUs (AMD EPYC).", "r²SCAN+rVV10 points of a first look at a cluster, in the DFT code, 10 runs (100 atoms): 71 to 255 s each on 8 vCPUs (AMD EPYC, AMD EPYC 9755, Intel Xeon).", "r²SCAN+rVV10 points of a first look at a cluster (first steps chosen on PET-OMat-S v1.0.0, corrected to them), in the DFT code, 5 runs (100 atoms): 64 to 387 s each on 8 vCPUs (AMD EPYC, AMD EPYC 9755, Intel Xeon).", "r²SCAN+rVV10 points of a first look at a cluster (first steps chosen on PET-MAD-S v1.6.0, corrected to them), in the DFT code, 4 runs (100 atoms): 64 to 152 s each on 8 vCPUs (AMD EPYC, Intel Xeon).", "r²SCAN+rVV10 points that relax a cluster (first steps chosen on PET-MAD-S v1.6.0, corrected to them), in the DFT code, 3 runs (100 atoms): 69 to 125 s each on 8 vCPUs (Intel Xeon).", "r²SCAN+rVV10 points that relax a cluster (first steps chosen on PET-OMat-S v1.0.0, corrected to them), in the DFT code, 2 runs (100 atoms): 188 to 255 s each on 8 vCPUs (Intel Xeon).", "r²SCAN+rVV10 points that relax a cluster, in the DFT code, 2 runs (100 atoms): 79 to 134 s each on 8 vCPUs (AMD EPYC, AMD EPYC 9755).", "r²SCAN+rVV10 points that relax a cluster, with the search for lower states (first steps chosen on PET-MAD-S v1.6.0, corrected to them), in the DFT code, 2 runs (100 atoms): 375 to 501 s each on 16 vCPUs (AMD EPYC, Intel Xeon).", "r²SCAN+rVV10 points that relax a cluster, with the search for lower states (first steps chosen on PET-OMat-S v1.0.0, corrected to them), in the DFT code (100 atoms): 214 s on 16 vCPUs (AMD EPYC).", "PBEsol points that relax a cluster, with the search for lower states (first steps chosen on PET-MAD-S v1.6.0, corrected to them), in the DFT code, 2 runs (100 atoms): 121 to 291 s each on 16 vCPUs (AMD EPYC, Intel Xeon).", "rev-vdW-DF2 points that relax a cluster, with the search for lower states (first steps chosen on PET-MAD-S v1.6.0, corrected to them), in the DFT code, 2 runs (100 atoms): 246 to 490 s each on 16 vCPUs (Intel Xeon).", "HSE06+D3(BJ) single point of a cluster on its slab, with the search for lower states, in the DFT code, 2 runs (100 atoms): 1,456 to 1,953 s each on 32 vCPUs (AMD EPYC 9755, Intel Xeon).", "r²SCAN+rVV10 single points of a cluster lifted off its slab, with the search for lower states, in the DFT code, 2 runs (4 atoms): 391 to 681 s each on 8 vCPUs (AMD EPYC, Intel Xeon)."]}